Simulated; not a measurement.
{"step": "CNH* → NH* + C*", "face": "D0₂₃-ZrAl₃(110)", "method": "r²SCAN+rVV10 single points in two plane-wave PAW programs, our DFT code and VASP 6.6.1 (at 600 eV, mostly on its GW or hard potentials, with real-space projectors and from a rough start in RPBE), on a saddle and the minima on its two sides, as rev-vdW-DF2 made them from a learned potential's path. They share the slab of 84 atoms, the k-mesh and the smearing. Both values are without spin, so that they can be compared. rev-vdW-DF2 found no moment at the saddle, though r²SCAN may have a lower, magnetic state. The minima needn't be the lowest states of the reactants and products, and a star marks what is adsorbed. This tests the programs, and says nothing of the functional's own error.", "bonded": {"before": "C to 3 Al and 1 Zr; N to 2 Al", "top": "C to 3 Al and 1 Zr; N to 2 Al", "after": "C to 3 Al and 1 Zr; N to 2 Al"}, "top_above_the_minimum_before_it_eV": {"our DFT code": 0.512, "VASP": 0.508, "difference": "0.004 eV, 0.8% of their mean size"}, "top_above_the_minimum_after_it_eV": {"our DFT code": 0.963, "VASP": 0.95, "difference": "0.013 eV, 1.4% of their mean size"}, "run_times": ["r²SCAN+rVV10 single point on a slab in our DFT code, with a search for lower electronic states, 3 runs (87 atoms): 121 to 461 s each on 16 vCPUs (AMD EPYC, Intel Xeon)."]}